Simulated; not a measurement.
{"formula": "Ag2Zr3OF12", "space_group": "R-3m", "property": "effective masses", "method": {"name": "r²SCAN without spin–orbit coupling or phonons, as the bare bands' conductivity masses, averaged over each edge's carriers at 300 K", "program": "The DFT code and BoltzTraP2 26.3.1", "known_error": "We have no test on bands as narrow as its holes', whose masses depend strongly on the functional, and whose real carriers often hop as small polarons, while in our tests the electrons' masses of 12 semiconductors were 8% off HSE06's."}, "notes": ["A carrier's mass is the harmonic mean over directions.", "The distance to the next band is the least at one k-point, among the states within 0.1 eV of the edge.", "A density-of-states mass gives the effective density of states at 300 K, and can lie under the conductivity mass where a band isn't parabolic.", "Values are capped at 50 mₑ. A heavier mass is only rough, and the interpolation's noise can make it far too light.", "Coordinates of k are in the reciprocal axes of the conventional cell.", "The remaining notes are on the crystal's structure and ground state.", "r²SCAN puts Cu's and Ag's filled d levels too high, so such a compound's gap is typically 1 to 2 eV too narrow, and can close."], "caution": "Some of these results are doubtful; see the notes after them.", "structure": {"cell": {"a": 7.655, "c": 26.946}, "sites": [["Ag", "3a", 0, 0, 0], ["Ag", "3b", 0, 0, 0.5], ["Ag", "6c", 0, 0, 0.1328], ["Zr", "18h", 0.1515, 0.8485, 0.2665], ["O", "6c", 0, 0, 0.2831], ["F", "18f", 0.3466, 0, 0], ["F", "18h", 0.1119, 0.8881, 0.5868], ["F", "18h", 0.1425, 0.8575, 0.1931], ["F", "18h", 0.1605, 0.8395, 0.9179]], "relaxed_in": "r²SCAN", "starting_structure": "a guess, made by putting other elements into another crystal's structure, and relaxing or resizing it with learned potentials"}, "values": {"electron_mass_mₑ": 0.93, "electron_masses_by_direction_mₑ": {"in the ab plane": 1.0, "along c": 0.8}, "electron_density_of_states_mass_mₑ": 0.9, "effective_density_of_conduction_states_at_300_K_per_cm3": 2.1e+19, "conduction_bottom_at": "Γ", "distance_to_the_next_conduction_band_eV": 0.65, "hole_mass_mₑ": 31, "hole_masses_by_direction_mₑ": {"in the ab plane": 22, "along c": "over 50"}, "hole_density_of_states_mass_mₑ": 24, "effective_density_of_valence_states_at_300_K_per_cm3": 2.9e+21, "valence_top_at": "zone-boundary point k = (0, 0.5, 1)", "distance_to_the_next_valence_band_eV": 0.0}, "ground_state": {"method": "r²SCAN", "program": "dft", "energy_above_hull_meV_per_atom": 0, "magnetic_order": "none"}, "notes_on_the_results": {"notes": ["Holes, whose edge lies at the zone-boundary point k = (0, 0.5, 1): 21.9 mₑ in the ab plane and 240 along c, with a harmonic mean of 31.5. Their density-of-states mass, with all bands and valleys, is 23.8 mₑ. At the edge's own wavevector, the next band lies 0.08 eV lower. Among the states within 0.1 eV of the edge, that vertical distance falls to zero.", "A check of the slopes at some points suggests that the interpolation makes the holes about 8% too heavy."]}, "run_times": {"this_property": ["r²SCAN single point with band energies, 5 runs (36 atoms, 25 k-points): from 11 s (bands at 28 k-points) to 91 s (bands at 320 k-points) on 16 vCPUs (AMD EPYC), summing to 3.8 min.", "r²SCAN single point with band energies (36 atoms, 25 k-points, bands at 1 k-point): 15 s on 4 vCPUs (AMD EPYC).", "BoltzTraP2, band interpolation and Boltzmann transport (36 atoms, 7 bands, 133 irreducible k-points): 5 s on 4 vCPUs (AMD EPYC).", "Together these used 62 vCPU-minutes."]}}